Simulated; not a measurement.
{"property": "cleavage with guests", "host": "GaN", "host_structure": "wurtzite", "plane": "(1 0 -1 0)", "guest": "Ca on Ga sites", "coverage": "1.51 per nm², which is 1 in 4 of the plane's own cells", "series": ["The cleavage of wurtzite GaN on (1 0 -1 0), with guests on Ga sites, 1 in 4 cells", "The cleavage of wurtzite GaN on (1 0 -1 0), with Ca on Ga sites"], "definition": "The guests lie in an ordered sheet at the cut. The work of separation is the energy to part the crystal at a cut, per unit area, and so is the sum of the two new faces' energies. The rigid one moves the two sides apart with no atom relaxed, and the traction is its slope with the opening. The relaxed work's change for each guest is the guest's energy on the new face less that in the crystal, which is the segregation energy in Rice and Wang's theory of embrittlement. A negative one weakens the crystal. The number of guests is fixed, as in a fast fracture, and every cell is neutral. The relaxed work takes them from their lowest form in the crystal to their lowest on a face, and the rigid one parts the crystal as it has relaxed around them. The rigid values are those of one cut. The cut one layer further along, or one that leaves the guests on the other half, can be weaker. Other defects of the same atoms in the crystal, such as an interstitial guest beside a vacancy, weren't searched, and may be lower. The z axis is the plane's normal, so a slab's upper face is (1 0 -1 0).", "method": "r²SCAN in VASP 6.6.1 (a patched build), on 64 sites that are 11.0 Å thick, in a cell of 8.22 × 8.22 Å at 78°, with about 12.5 Å of vacuum once they're apart. The learned potential PET-MAD ranked the plane's cuts, of which r²SCAN's lowest was taken, and searched the clean faces for a reconstruction in this cell. It then relaxed the guest from the faces' outermost Ga sites, and from each sort of Ga site in the crystal, in 58 relaxations. r²SCAN relaxed the lowest forms, and every value and structure here is DFT's. In the crystal the plane's lattice and the cell's lean were held, and its height relaxed on the coarser mesh, so the traction at no opening isn't quite zero. Moments were tried with the guest in the crystal and on a face. Proposed forms in which a layer peels off were left out, since in a metastable crystal they begin another phase. So were clean faces on which the search's heat or hard shakes had put an atom on another element's site, or sunk one metal below another, which takes diffusion. The slab's middle, with 16 of its atoms, was held as in the crystal. The rest was relaxed on 8 k-points, and the energy is on 15 k-points, with Gaussian smearing of 0.1 eV and, where its faces differ, a dipole correction. A relaxation had that only if the slab has a gap and its two vacuum levels differ by over 1 eV. The closed cell has the same points in the plane, and its cut was opened by lengthening its third vector, with fewer points along that as it opens. All values are from plane waves to 600 eV and the PAW datasets Ga_h, N_GW_new and Ca_sv_GW. Stresses were corrected for the basis's Pulay stress. Moments, parallel on each face, were tried on the atoms that lose bonds, in the rigid cut and in any low slab with a gap under 0.6 eV. A magnetic state is given if it's over 4 meV lower, so where moments are just setting in, a traction can be too high by a few per cent of the peak. PBEsol and r²SCAN+rVV10 repeated the key energies, and the traction at r²SCAN's peak, as single points on its structures, strained to their own lattices, but for r²SCAN+rVV10, which is on r²SCAN's. HSE06 repeated the relaxed work on the unstrained structures and 4 k-points, with r²SCAN's change to the finer mesh added. The other functionals had the starting moments of r²SCAN's magnetic states, and tried no others. Bader's charges are from critic2. Neighbours are listed out to 2.38 Å, or to 1.22 times the nearest one's distance if that is more, and gaps are those on the k-mesh. There is no spin–orbit coupling, zero-point motion or temperature.", "known_errors": "Values of this sort haven't been checked against measurements. In a few tests, a finer k-mesh, a thicker slab or single points in a second code, our DFT code, moved a guest's change in the relaxed work by about 0.01 eV, or under 1% of its cell's work. A harder search of 9 random cases moved none by over 0.01 eV. Those forms are included, but a face, or a guest on a site, may have a lower one too. The changes in the rigid work and the traction depend far more on the guest's form, and on how it lies to the cut: with N in AlN, two equally low forms give the first as 0.0 and −1.0 eV. ", "doubts": ["Some of these results are doubtful; see the notes after them."], "change_in_the_relaxed_work_eV_per_guest": {"r2SCAN": -2.81, "PBEsol": -2.31, "r2SCAN+rVV10": -2.85, "HSE06": -3.21}, "agreement_on_that_change": "The methods agree on the sign. They span 0.9 eV, or 32% of their mean size.", "change_in_the_relaxed_work_percent": {"r2SCAN": -18.3, "PBEsol": -15.8, "r2SCAN+rVV10": -16.7, "HSE06": -21.7}, "change_in_the_rigid_work_eV_per_guest": {"r2SCAN": -2.06, "PBEsol": -1.75, "r2SCAN+rVV10": -2.11}, "change_in_the_peak_traction_percent": {"r2SCAN": -9.8, "PBEsol": -8.9, "r2SCAN+rVV10": -9.3}, "agreement_on_the_traction's_change": "The methods agree on the sign. They span 0.9 percentage points, or 10% of their mean size.", "relaxed_work_of_separation_J_per_m2": {"with_guests": {"r2SCAN": 3.03, "PBEsol": 2.99, "r2SCAN+rVV10": 3.44, "HSE06": 2.81}, "clean": {"r2SCAN": 3.71, "PBEsol": 3.55, "r2SCAN+rVV10": 4.13, "HSE06": 3.58}}, "peak_traction_GPa": {"with_guests": {"r2SCAN": 33.7, "PBEsol": 32.8, "r2SCAN+rVV10": 35.0}, "clean": {"r2SCAN": 37.4, "PBEsol": 36.0, "r2SCAN+rVV10": 38.6}}, "cut": {"bonds_broken_in_the_cell": "8 Ga–N of 1.95 Å", "outermost_atoms": "4 Ga + 4 N on both faces", "gap_between_its_atomic_planes_ang": 1.84}, "perfect_crystal_r2SCAN": {"space_group": "P6_3mc (186)", "conventional_cell_to_which_the_indices_refer": {"a_ang": 3.187, "c_ang": 5.192, "gamma": 120.0}, "gap_eV": 2.31, "atoms": [{"element": "Ga", "neighbours_ang": "4 N at 1.950", "bader_charge_e": 1.63}, {"element": "N", "neighbours_ang": "4 Ga at 1.950", "bader_charge_e": -1.63}]}, "guest_in_the_crystal_r2SCAN": {"distance_from_the_cut's_middle_ang": 0.93, "neighbours_ang": "3 N at 2.227, 1 N at 2.249", "bader_charge_e": 1.45, "moment_muB": 0.02, "expansion_along_the_normal_ang": 0.11, "gap_eV": 0.0, "starts_on_the_coarser_mesh": [{"start": "one of the search's", "energy_eV": 0.02, "distance_from_the_cut's_middle_ang": 0.93, "neighbours_ang": "3 N at 2.225, 1 N at 2.249"}, {"start": "a trial of moments on every atom", "ended": "as the one given"}, {"start": "a shake of the best", "energy_eV": 0.0}], "structure": {"cell_ang": [[6.375, -5.192, 0.0], [6.375, 5.192, 0.0], [0.0, 0.0, 11.147]], "atoms_ang": ["Ga 0.000 -0.031 0.933", "N 0.000 -2.001 0.939", "Ga 1.602 -2.594 1.863", "N 1.616 -4.539 1.881", "Ga 1.591 0.000 3.721", "N 1.586 -1.956 3.704", "Ga 3.166 -2.603 4.637", "N 3.189 -4.556 4.648", "Ga 3.185 -0.003 6.493", "N 3.157 -1.955 6.457", "Ga 4.743 -2.598 7.391", "N 4.777 -4.561 7.440", "Ga 4.734 0.035 9.254", "N 4.539 -1.861 9.131", "N 6.375 -4.741 10.233", "Ga 3.184 0.003 0.934", "N 3.194 -1.957 0.924", "Ga 4.770 -2.597 1.912", "N 4.784 -4.561 1.873", "Ga 4.776 -0.007 3.723", "N 4.759 -1.961 3.757", "Ga 6.375 -2.594 4.651", "N 6.375 -4.552 4.654", "Ga 6.375 -0.002 6.494", "N 6.375 -1.963 6.503", "Ga 8.007 -2.598 7.391", "N 7.973 -4.561 7.440", "Ga 8.015 0.035 9.254", "N 8.210 -1.861 9.131", "Ga 9.591 -2.592 10.211", "N 9.540 -4.542 10.235", "Ga 6.375 0.023 0.994", "N 6.375 -1.871 1.214", "Ga 7.979 -2.597 1.912", "N 7.966 -4.561 1.873", "Ga 7.974 -0.007 3.723", "N 7.991 -1.961 3.757", "Ga 9.584 -2.603 4.637", "N 9.560 -4.556 4.648", "Ga 9.565 -0.003 6.493", "N 9.593 -1.955 6.457", "Ga 11.162 -2.590 7.411", "N 11.156 -4.536 7.405", "Ga 11.167 -0.036 9.295", "N 11.185 -2.002 9.268", "Ga 12.750 -2.619 10.231", "N 12.750 -4.620 10.229", "Ga 9.566 0.003 0.934", "N 9.556 -1.957 0.924", "Ga 11.148 -2.594 1.863", "N 11.133 -4.539 1.881", "Ga 11.158 0.000 3.721", "N 11.164 -1.956 3.704", "Ga 12.750 -2.598 4.634", "N 12.750 -4.558 4.643", "Ga 12.750 0.006 6.506", "N 12.750 -1.950 6.480", "Ga 14.337 -2.590 7.411", "N 14.343 -4.536 7.405", "Ga 14.332 -0.036 9.295", "N 14.314 -2.002 9.268", "Ga 15.908 -2.592 10.211", "N 15.959 -4.542 10.235", "Ca 6.375 -2.492 10.226"]}}, "guest_on_a_face_r2SCAN": {"face": "upper", "height_over_the_host's_outermost_atom_ang": 0.56, "neighbours_ang": "2 N at 2.255, 1 N at 2.368, 1 N at 2.747", "bader_charge_e": 1.53, "moment_muB": 0.0, "slab_gap_eV": 1.2, "ionisation_energy_of_the_highest_filled_level_which_may_be_a_surface_state_eV": {"upper_face": 4.32, "lower_face": 5.81}, "moment_muB_per_cell": 1.0, "starts_on_the_coarser_mesh": [{"start": "one of the search's", "energy_eV": 0.6, "face": "upper", "height_over_the_host's_outermost_atom_ang": 0.58, "neighbours_ang": "2 N at 2.277, 1 N at 2.290"}, {"start": "a trial of moments", "ended": "as the one given"}, {"start": "a shake of the best", "energy_eV": 0.0}], "structure": {"cell_ang": [[6.375, -5.192, 0.0], [6.375, 5.192, 0.0], [0.0, 0.0, 21.7]], "atoms_ang": ["Ga 0.000 -0.173 6.523", "N 0.000 -1.968 6.278", "Ga 1.593 -2.589 7.078", "N 1.594 -4.540 7.154", "Ga 1.594 -0.029 9.056", "N 1.593 -1.973 9.019", "Ga 3.187 -2.597 9.930", "N 3.187 -4.552 9.930", "Ga 3.187 -0.001 11.771", "N 3.187 -1.956 11.771", "Ga 4.800 -2.610 12.698", "N 4.788 -4.571 12.696", "Ga 4.728 -0.030 14.562", "N 4.705 -1.944 14.516", "N 6.375 -4.496 15.412", "Ga 3.188 -0.172 6.524", "N 3.187 -1.968 6.280", "Ga 4.781 -2.589 7.078", "N 4.781 -4.540 7.153", "Ga 4.781 -0.030 9.057", "N 4.781 -1.973 9.019", "Ga 6.375 -2.597 9.930", "N 6.375 -4.552 9.930", "Ga 6.375 -0.001 11.771", "N 6.375 -1.956 11.771", "Ga 7.949 -2.610 12.698", "N 7.961 -4.571 12.696", "Ga 8.022 -0.030 14.562", "N 8.045 -1.944 14.516", "Ga 9.582 -2.777 15.130", "N 9.555 -4.573 15.447", "Ga 6.375 -0.172 6.524", "N 6.375 -1.968 6.280", "Ga 7.969 -2.589 7.078", "N 7.968 -4.540 7.153", "Ga 7.968 -0.030 9.057", "N 7.969 -1.973 9.019", "Ga 9.562 -2.597 9.930", "N 9.562 -4.552 9.930", "Ga 9.562 -0.001 11.771", "N 9.562 -1.956 11.771", "Ga 11.156 -2.604 12.638", "N 11.157 -4.549 12.675", "Ga 11.159 0.008 14.601", "N 11.207 -1.969 14.569", "Ga 12.750 -2.884 15.180", "N 12.750 -4.705 15.452", "Ga 9.562 -0.172 6.524", "N 9.562 -1.968 6.280", "Ga 11.156 -2.589 7.078", "N 11.156 -4.540 7.154", "Ga 11.156 -0.029 9.056", "N 11.157 -1.973 9.019", "Ga 12.750 -2.597 9.930", "N 12.750 -4.552 9.930", "Ga 12.750 -0.001 11.771", "N 12.750 -1.956 11.771", "Ga 14.344 -2.604 12.638", "N 14.343 -4.549 12.675", "Ga 14.340 0.008 14.601", "N 14.292 -1.969 14.569", "Ga 15.917 -2.777 15.130", "N 15.944 -4.573 15.447", "Ca 6.375 -2.204 16.009"]}}, "clean_slab_r2SCAN": {"slab_gap_eV": 1.92, "ionisation_energy_of_the_highest_filled_level_which_may_be_a_surface_state_eV": 5.81, "largest_move_from_the_crystal's_sites_ang": 0.32}, "rigid_opening_with_guests_r2SCAN": {"columns": ["opening_ang", "energy_J_per_m2", "traction_GPa", "gap_eV", "largest_moment_muB"], "rows": ["0 | 0.0 | 0.18 | 0.0 | 0.12", "0.25 | 0.455 | 29.8 | 0.0 | 0.09", "0.45 | 1.102 | 33.7 | 0.0 | 0.14", "0.65 | 1.761 | 31.5 | 0.0 | 0.22", "0.9 | 2.472 | 25.2 | 0.0 | 0.34", "1.4 | 3.398 | 13.1 | 0.18 | 0.54", "2.2 | 4.003 | 4.0 | 0.29 | 0.57", "apart | 4.278 | – | 0.22 | 0.56"]}, "rigid_opening_clean_r2SCAN": {"columns": ["opening_ang", "energy_J_per_m2", "traction_GPa", "gap_eV"], "rows": ["0 | 0.0 | 0.19 | 2.31", "0.25 | 0.491 | 32.5 | 2.12", "0.45 | 1.204 | 37.4 | 1.92", "0.65 | 1.931 | 35.0 | 1.71", "0.9 | 2.73 | 28.5 | 1.45", "1.4 | 3.792 | 15.0 | 1.02", "2.2 | 4.479 | 4.8 | 0.72", "apart | 4.778 | – | 0.74"]}, "notes_on_the_results": {"doubts": ["From either of two starts, a single point for PBEsol's value kept under half the moments of the state that it repeats, so it may be another magnetic state's.", "HSE06 ended with another total moment than r²SCAN's, so its value may be another state's."]}, "run_times": ["r²SCAN relaxation of the crystal, in VASP (4 atoms): 266 s on 16 vCPUs (AMD EPYC).", "a search of cuts and their faces on the learned potential PET-MAD (16 atoms): 116 s on 16 vCPUs (AMD EPYC).", "r²SCAN relaxation of a slab, in VASP (16 atoms): 957 s on 16 vCPUs (AMD EPYC).", "r²SCAN relaxation of a slab, from a shake, in VASP (16 atoms): 682 s on 16 vCPUs (AMD EPYC).", "a search of faces in a wider cell on the learned potential PET-MAD (64 atoms): 796 s on 16 vCPUs (AMD EPYC).", "r²SCAN relaxation of a slab, in VASP, 5 runs (64 atoms): 1,325 to 5,484 s each on 32 vCPUs (AMD EPYC, Intel Xeon).", "r²SCAN relaxation of a slab, from a shake, in VASP, 2 runs (64 atoms): 5,684 to 7,223 s each on 32 vCPUs (AMD EPYC).", "a search of a guest's sites on the learned potential PET-MAD (64 atoms): 254 s on 16 vCPUs (AMD EPYC).", "r²SCAN single point of the closed cell, in VASP, 6 runs (64 atoms): 371 to 3,428 s each on 32 vCPUs (AMD EPYC, Intel Xeon).", "r²SCAN single point of a slab, in VASP, 8 runs (64 atoms): 1,349 to 7,818 s each on 32 vCPUs (AMD EPYC, Intel Xeon).", "r²SCAN single point of a partly opened cut, in VASP, 17 runs (64 atoms): 931 to 28,825 s each on 32 vCPUs (AMD EPYC, Intel Xeon).", "PBEsol relaxation of the crystal, in VASP (4 atoms): 34 s on 16 vCPUs (AMD EPYC).", "PBEsol single point of the closed cell, in VASP, 3 runs (64 atoms): 658 to 2,426 s each on 32 vCPUs (AMD EPYC, Intel Xeon).", "PBEsol single point of a slab, in VASP, 5 runs (64 atoms): 1,044 to 5,056 s each on 32 vCPUs (AMD EPYC, Intel Xeon).", "PBEsol single point of a partly opened cut, in VASP, 3 runs (64 atoms): 614 to 3,044 s each on 32 vCPUs (AMD EPYC).", "r²SCAN+rVV10 single point of the closed cell, in VASP, 2 runs (64 atoms): 1,183 to 2,791 s each on 32 vCPUs (AMD EPYC, Intel Xeon).", "r²SCAN+rVV10 single point of a slab, in VASP, 4 runs (64 atoms): 1,398 to 4,840 s each on 32 vCPUs (AMD EPYC, Intel Xeon).", "r²SCAN+rVV10 single point of a partly opened cut, in VASP, 2 runs (64 atoms): 1,674 to 4,560 s each on 32 vCPUs (Intel Xeon).", "HSE06 single point of the closed cell, in VASP, 2 runs (64 atoms): 3,722 to 12,163 s each on 32 vCPUs (AMD EPYC).", "HSE06 single point of a slab, in VASP, 2 runs (64 atoms): 10,898 to 16,224 s each on 32 vCPUs (AMD EPYC, Intel Xeon).", "r²SCAN relaxation of the crystal with its guest, in VASP, 3 runs (64 atoms): 1,203 to 4,270 s each on 32 vCPUs (AMD EPYC, Intel Xeon).", "r²SCAN relaxation of the crystal with its guest, from a shake, in VASP (64 atoms): 9,406 s on 32 vCPUs (AMD EPYC)."]}